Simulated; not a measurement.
{"property": "how strain changes a point defect's energies", "host": "zinc-blende ZnS", "formula": "ZnS", "defect": "Al on a site of Zn paired with Na on a site of Zn", "symbol": "Al_Zn–Na_Zn", "method": "Plane-wave PAW DFT, in a supercell of 256 sites with one k-point away from Γ, Gaussian smearing of 0.01 eV and no symmetry, at 0 K and without vibrations, dispersion or spin–orbit coupling. Each charge starts from its own lowest site, structure and spin, which a search of many sites, rebonded shapes and random moves had found in r²SCAN and HSE06, without strain and with an older build. HSE06 relaxed the atoms to 0.005 eV/Å without strain, and to 0.01 at each strain of the series. DD-r²SCAN and r²SCAN each moved the atoms again, without strain. Each method has its own lattice and elastic constants, and its cutoff's middle is 390 eV in HSE06, 450 eV in DD-r²SCAN and 450 eV in r²SCAN. DD-r²SCAN is a dielectric-dependent global hybrid on r²SCAN, whose 18.4% of exact exchange is the inverse of r²SCAN's optical permittivity. G₀W₀ gives only the slope of the host's gap, on r²SCAN's orbitals and lattice and among 6×6×6 k-points. Each relaxed cell was searched for lower electronic states. A strained one starts from the unstrained structure and magnetic order, so another form may come lower under strain. Dipoles come from the stress less the perfect supercell's, averaged over the defect's own symmetry.", "known_error": "Against measurements, and as a share of their mean size, HSE06 missed the volumes of 12 dopants in Si, Ge, GaAs and diamond by 20% on average, the pressure shifts of 16 levels in Si, Ge, GaAs and InP by 19%, and the traceless dipoles of 6 defects in Si and diamond by 26%, with every clear sign right. Most of those levels' shifts are largely the band's own. No other host was checked, and so no oxide or nitride.", "definitions": "Strain and stress are positive in tension. The conventional cell's a lies along x and its b in the plane of x and y, and tensors are listed as xx, yy, zz, yz, xz and xy. The elastic dipole is minus the formation energy's slope in the strain, with the atoms' chemical potentials fixed. The relaxation volume is that energy's slope in the pressure, where 1 Å³ is 6.24 meV/GPa. It's the crystal's change of volume at a fixed number of sites. An atom's listed neighbours are only its nearest, and may leave out bonds that are over about a tenth longer. Under biaxial strain the crystal is a film on the named plane with a free face, and under uniaxial stress a bar along the named direction with free sides, both by linear elasticity. Slopes are for the printed orientation under each equivalent plane or direction. The series takes at each sign the one that lowers the energy most, as if the defect could turn.", "notes": [], "host_crystal": {"space_group": "F-43m", "a_b_c_Å": {"HSE06": [5.425, 5.425, 5.425], "DD-r²SCAN": [5.393, 5.393, 5.393], "r²SCAN": [5.39, 5.39, 5.39]}, "volume_per_atom_Å3": {"HSE06": 19.96, "DD-r²SCAN": 19.61, "r²SCAN": 19.58}, "bulk_modulus_GPa": {"HSE06": 75, "DD-r²SCAN": 80, "r²SCAN": 79}, "elastic_constants_in_HSE06_GPa": {"C11": 103, "C12": 61, "C44": 48}, "band_gap_eV": {"HSE06": 3.28, "DD-r²SCAN": 3.93, "r²SCAN": 2.71}, "gap_under_pressure_meV_per_GPa": {"HSE06": 63.2, "DD-r²SCAN": 61.6, "r²SCAN": 58.5, "G₀W₀": 63.8}}, "states": [{"charge": 0, "net_spin_μB": 0, "structure_in_HSE06": {"point_group_within_0.04_Å": "m", "in_words": "One Al has 4 S at 2.22 to 2.29 Å, and lies on a site of Zn, which in the perfect crystal has 4 neighbours at a mean 2.35 Å. One Na has 4 S at 2.56 to 2.61 Å, and lies on a site of Zn, which in the perfect crystal has 4 neighbours at a mean 2.35 Å.", "nearest_atoms_Å": ["Al -1.38 0.00 1.38", "Na 1.38 0.00 -1.38", "S -0.17 -1.42 0.17", "S -0.04 1.34 2.66", "S -2.66 1.34 0.04", "S -2.71 -1.29 2.71", "S 2.87 -1.46 -2.87", "S -0.10 1.50 -2.85", "S 2.85 1.50 0.10"]}, "Bader_charges_and_volumes_in_HSE06": "Al +2.34 e and 5.3 Å³; Na +0.83 e and 8.9 Å³; the perfect host's S -0.98 e and 26.7 Å³; the perfect host's Zn +0.98 e and 13.2 Å³", "elastic_dipole_eV": {"HSE06": [5.8, 5.2, 5.8, 0.2, -0.5, -0.2], "DD-r²SCAN": [6.2, 5.6, 6.2, 0.2, -0.5, -0.2], "r²SCAN": [6.4, 5.8, 6.4, 0.2, -0.5, -0.2]}, "relaxation_volume_Å3": {"HSE06": 11.9, "DD-r²SCAN": 12.0, "r²SCAN": 12.6}, "slopes_of_the_formation_energy": {"meV_per_%_of_biaxial_strain": {"(0 0 1), (1 0 0)": {"HSE06": -42, "DD-r²SCAN": -44, "r²SCAN": -46}, "(0 1 0)": {"HSE06": -54, "DD-r²SCAN": -56, "r²SCAN": -58}}, "meV_per_%_of_strain_under_uniaxial_stress": {"[1 1 0], [0 1 -1]": {"HSE06": -20, "DD-r²SCAN": -21, "r²SCAN": -22}, "[1 -1 0], [0 1 1], [1 0 1]": {"HSE06": -23, "DD-r²SCAN": -24, "r²SCAN": -25}, "[1 0 -1]": {"HSE06": -32, "DD-r²SCAN": -33, "r²SCAN": -34}}}}], "agreement_of_the_methods": "Each of the defect's volumes and slopes has 3 methods. Of the 6 that aren't close to zero, they agree on every sign, and their range is a median 8% of the largest size.", "series_in_HSE06": {"hydrostatic_pressure": {"volume_change_%": [-1.5, 0.0, 1.5], "pressure_GPa": [1.16, 0.0, -1.09], "band_gap_eV": [3.355, 3.284, 3.213], "charge_0": {"change_in_formation_energy_meV": [84, 0, -84], "mean_distance_from_Al_to_its_4_nearest_S_Å": [2.263, 2.271, 2.28], "mean_distance_from_Na_to_its_4_nearest_S_Å": [2.558, 2.576, 2.594]}}, "biaxial_strain_on_(0 0 1)_unless_another_is_named": {"strain_%": [-2.0, -1.0, 0.0, 1.0, 2.0], "stress_GPa": [-1.97, -0.95, 0.0, 0.9, 1.75], "volume_change_per_unit_strain": 0.82, "band_gap_eV": [3.3, 3.295, 3.284, 3.194, 3.108], "charge_0": {"plane": ["(0 0 1)", "(0 0 1)", null, "(0 1 0)", "(0 1 0)"], "change_in_formation_energy_meV": [73, 39, 0, -56, -117], "mean_distance_from_Al_to_its_4_nearest_S_Å": [2.261, 2.266, 2.271, 2.275, 2.279], "mean_distance_from_Na_to_its_4_nearest_S_Å": [2.557, 2.566, 2.576, 2.586, 2.597]}}, "uniaxial_stress_along_[1 1 0]_unless_another_is_named": {"strain_%": [-1.0, 0.0, 1.0], "stress_GPa": [-0.96, 0.0, 0.93], "volume_change_per_unit_strain": 0.42, "band_gap_eV": [3.26, 3.284, 3.237], "charge_0": {"direction": ["[1 1 0]", null, "[1 0 -1]"], "change_in_formation_energy_meV": [18, 0, -34], "mean_distance_from_Al_to_its_4_nearest_S_Å": [2.269, 2.271, 2.272], "mean_distance_from_Na_to_its_4_nearest_S_Å": [2.571, 2.576, 2.582]}}}, "run_times": ["HSE06 relaxation and search for lower states of the perfect supercell, in the DFT code (256 atoms): 50 s on one H200.", "HSE06 relaxation and search for lower states, in the DFT code (256 atoms): 59 s on one H100.", "HSE06 relaxations and searches for lower states under strain of the perfect supercell, in the DFT code, 5 runs (256 atoms): 87 to 180 s each on one H200.", "HSE06 relaxations and searches for lower states under strain, in the DFT code (256 atoms): 402 s on one H100.", "DD-r²SCAN relaxation and search for lower states of the perfect supercell, in the DFT code (256 atoms): 86 s on one H200.", "DD-r²SCAN relaxation and search for lower states, in the DFT code (256 atoms): 86 s on one H100.", "r²SCAN relaxation and search for lower states of the perfect supercell, in the DFT code (256 atoms): 191 s on 32 vCPUs (AMD EPYC).", "r²SCAN relaxation and search for lower states, in the DFT code (256 atoms): 261 s on 32 vCPUs (AMD EPYC 9755)."]}